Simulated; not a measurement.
{"series": "Adsorption of the hydrides of group 16 on bare NiSi(010), in the setting Pnma, whose b is the shortest axis, beyond DFT", "what_changes": "the element", "about": "These values are gathered from the members' own records, and the series may have further members that aren't given here. A pair of members is compared in the methods that have both. The methods disagree on it if two put it in opposite orders, each by more than any stated margin, and it's otherwise too close to tell if one is within that margin. Signs are counted likewise. A percentage is null where the mean size is within the margin. Agreement between methods doesn't show that they're right.", "quantities": [{"quantity": "adsorption energy, in eV", "methods_and_checks": ["Plane-wave PAW DFT, with one adsorbate in a periodic slab's cell. A learned potential proposed the poses, r²SCAN+rVV10 relaxed the best, and the other functionals took its lowest structure, which they relaxed again on metals and left as it was elsewhere, so another form may be lower in them. Each value is for the lowest structure found in which the adsorbate stays whole, counted from the clean slab and the free adsorbate, and is negative for binding. A member that reacted in every start, or in effect in its lowest structure, is missing. Reactions weren't searched for and no barrier was calculated, so a member with no remark on a lower product may be only metastable too. Members can also differ in their cell, as each one's coverage shows, and unlike surfaces in their slab's thickness and in how fully they're ended. The methods beyond DFT are single points on r²SCAN+rVV10's structures. The RPA takes the whole slab and PBEsol's orbitals, and rSE adds renormalised single excitations. A CCSD(T)-corrected value is RPA+rSE's on the slab, or failing that r²SCAN+rVV10's, plus CCSD(T)'s difference from it on a capped cluster."], "members": [{"member": "H2O", "note": "0.9 per nm²; O bonded to the surface's Si at 1.90 Å; counted from a metastable form of the clean slab; in r²SCAN+rVV10 its class is unchecked against measurements; in RPA its class is unchecked against measurements", "RPA": -0.51, "r²SCAN+rVV10": -0.81, "rev-vdW-DF2": -0.61, "vdW-DF2": -0.28, "RPBE": -0.27}, {"member": "H2S", "note": "0.9 per nm²; S bonded to the surface's Ni at 2.17 Å, with 2 Ni–Si and 1 Si–Si bonds of the slab opened; counted from a metastable form of the clean slab; the search also met a lower product of a reaction, at -2.02 eV in r²SCAN+rVV10; in r²SCAN+rVV10 its class is unchecked against measurements; in RPA its class is unchecked against measurements", "RPA": -0.67, "r²SCAN+rVV10": -1.12, "vdW-DF2": -0.12, "RPBE": -0.41}], "agreement": {"margin": 0.05, "all methods": {"on_each_member's_sign": {"agree": 2, "disagree": 0}, "on_each_pair's_order": {"agree": 0, "disagree": 1}}, "r²SCAN+rVV10 against RPA": {"on_each_member's_sign": {"agree": 2, "disagree": 0}, "on_each_pair's_order": {"agree": 1, "disagree": 0}, "mean_difference": -0.375, "mean_absolute_difference_as_percent_of_the_mean_size": 63.6, "mean_absolute_difference_in_changes_between_members_as_percent_of_their_mean_size": 93.7}, "vdW-DF2 against RPA": {"on_each_member's_sign": {"agree": 2, "disagree": 0}, "on_each_pair's_order": {"agree": 0, "disagree": 1}, "mean_difference": 0.39, "mean_absolute_difference_as_percent_of_the_mean_size": 66.1, "mean_absolute_difference_in_changes_between_members_as_percent_of_their_mean_size": 200.0}, "RPBE against RPA": {"on_each_member's_sign": {"agree": 2, "disagree": 0}, "on_each_pair's_order": {"agree": 1, "disagree": 0}, "mean_difference": 0.25, "mean_absolute_difference_as_percent_of_the_mean_size": 42.4, "mean_absolute_difference_in_changes_between_members_as_percent_of_their_mean_size": 12.5}}}]}